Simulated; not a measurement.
{"formula": "LaNiCN", "space_group": "P4/nmm", "property": "plasma frequency and Fermi velocity", "method": {"name": "r²SCAN", "program": "The DFT code and BoltzTraP2 26.3.1", "known_error": "In our tests on 28 metals, its plasma frequencies missed the measured ones by 13% in the median and were mostly too high, most of all in the magnets Fe and FeSn, at 1.7 and 2.6 times the measured."}, "notes": ["BoltzTraP2 interpolated the bands from 266 irreducible k-points. The sums over the Fermi surface are at 300 K, without spin–orbit coupling. The plasma frequency is Drude's, unscreened. All electrons are taken to have one mean free path λ, which isn't calculated. Correlations that make electrons heavier are left out.", "These are the figures of the magnetic order that is given, and can change much with that order."], "caution": "The crystal's structure or ground state is in some doubt; see the notes after the results.", "values": {"plasma_frequency_eV": 3.68, "rms_fermi_velocity_1e5_m_per_s": 4.45, "resistivity_times_mean_free_path_1e-16_ohm_m2": 17.0, "lowest_plasma_frequency_eV": 1.7, "highest_plasma_frequency_eV": 4.35, "resistivity_times_mean_free_path_along_best_axis_1e-16_ohm_m2": 12.2, "resistivity_times_mean_free_path_along_worst_axis_1e-16_ohm_m2": 74.7}, "structure": {"origin_choice": 2, "cell": {"a": 3.645, "c": 7.534}, "sites": [["La", "2c", 0.25, 0.25, 0.3191], ["Ni", "2a", 0.75, 0.25, 0], ["C", "2c", 0.25, 0.25, 0.8467], ["N", "2c", 0.25, 0.25, 0.6625]], "relaxed_in": "r²SCAN", "starting_structure": "a guess, made by putting other elements into a structure that a learned potential had relaxed, and scaling its cell"}, "ground_state": {"method": "r²SCAN", "program": "dft", "energy_above_hull_meV_per_atom": 171, "magnetic_order": "antiferromagnetic"}, "notes_on_the_results": {"notes": ["The plasma frequency is 4.35 eV in the ab plane and 1.70 along c, with a root mean square of 3.68. On their own k-mesh, these sums have 0.33 states per eV and atom at the Fermi level.", "The resistivity times λ is 12.2 × 10⁻¹⁶ Ω m² in the ab plane and 74.7 along c, with a harmonic mean of 17.0.", "The remaining notes are on the crystal's structure and ground state.", "DFT often gives a metal weak moments that the real one lacks, so this one's may not be real."]}, "run_times": {"this_property": ["r²SCAN single point with band energies, 5 runs (16 atoms, 484 k-points, spin-polarised): from 16 s (bands at 56 k-points) to 56 s (bands at 320 k-points) on 16 vCPUs (AMD EPYC), summing to 2.8 min.", "BoltzTraP2, band interpolation and Boltzmann transport, 3 runs (16 atoms, 16 bands): from 4 s (56 irreducible k-points) to 6 s (266 irreducible k-points) on 4 vCPUs (AMD EPYC), summing to 14 s.", "Together these used 45 vCPU-minutes."]}}